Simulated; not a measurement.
{"series": "Thermal ALD on Co(0001) with AlH3(N(CH3)3)", "what_changes": "the metal's precursor", "about": "These values are gathered from the members' own records, and the series may have further members that aren't given here. A pair of members is compared in the methods that have both. The methods disagree on it if two put it in opposite orders, each by more than any stated margin, and it's otherwise too close to tell if one is within that margin. Signs are counted likewise. A percentage is null where the mean size is within the margin. Agreement between methods doesn't show that they're right.", "quantities": [{"quantity": "the lowest temperature at which one dose of the precursor by itself leaves a C atom a nm² in broken ligands, in K", "methods_and_checks": ["Our own mean-field simulations of thermal ALD on one face of the film, every 25 °C from 50 to 650 °C, with rate constants from plane-wave DFT: rev-vdW-DF2's structures and vibrations, and each functional's single points. Doses are 10 Pa of the precursor for 2 s and 100 Pa of each co-reactant for 10 s. optB88-vdW is close kin to rev-vdW-DF2, and RPBE has no dispersion, which can give a molecule a false barrier to landing. The model has only the film's own surface and buries free carbon only where a quantity says so, so it can miss the decomposition that ends a real window. It assumes that by-products never return, so that an uphill cycle can run, that a dose of Si or B limits itself, and that just one layer of a compound film can react in a cycle, and mixes freely. It also assumes that H and a co-reactant's own species don't crowd the precursor's, though in DFT's layers they do. Many windows rest on that, so a note gives rev-vdW-DF2's value with shared crowding where it differs. Each cycle has its own list of steps, whose choice can change a carbon-bearing precursor's growth hundreds of times, and decide whether there is any. A full layer can jam, since a step's products need their whole size in it, which can give a false lack of growth. Growth can be very sensitive to those sizes: making one residue 7% smaller cut one cycle's a hundredfold, and giving fragments that differ only in H their own sizes, in place of one, moved some onsets by over 200 K, in several functionals alike. Growth counts as the film's where it's near its composition, the precursor doesn't go on depositing with its residues, and no one foreign solid stays favoured, with over one atom a nm² of its foreign elements on the face, through all the doses (in unlimited growth, the precursor's) of the last cycle, or of most of the last ones where they swing. One usually is after some dose, so a real film may be impure. Growth doesn't count as self-limited where a longer dose of the precursor, or of a co-reactant with Al or Zn, was found to raise the deposit steeply, to several layers. All four functionals put every checked deposition from a halide, a carbonyl or RuO4 too far uphill, by about half of its enthalpy's mean size, so a lack of growth, or etching, may be false even where they agree. This model missed our pass mark against published processes (70% of each outcome right, and temperatures within 50 K, better than guessing their median and 75% in order). So did an earlier version, whose cases guided its changes. It ran at its own doses, on flat faces, and is fitted to no case, but wasn't built blind to any. Growth counted, self-limited or not, at any temperature that the paper tried, unless one foreign solid stayed favoured. The figures are rev-vdW-DF2's. Its new cases are too few for a pass. Of 6 processes that grew the metal, it grew it in 3, but all of those are just old cases with one more dose. In 6 that grew an oxide or a nitride, it grew no metal, but nothing else either. For 7 precursors, its temperatures of decomposition were a mean 219 K from the published ones (42% of the absolute temperature; +162 K with its sign), or 120 K (23%; +40 K) if their carbon can become graphite, against 85 K for guessing their median. Many of the published ones are only upper bounds, and one is disputed. On the old cases, which are no test of the changes, it grew the metal in 19 of the 24 that did (RPBE in 4, and rev-vdW-DF2 in 2 if every adsorbate crowds every other), and wrongly in 3 of the 11 that didn't. It was off by 78 K (16%; +58 K) in 18 lowest reported temperatures of growth, against 47 K for guessing, and by 267 K (50%; +255 K) in 8 of decomposition, or 126 K (24%; +37 K) with graphite, against 86 K. Temperatures outside 50 to 650 °C count as those ends, and without graphite 9 of the 15 precursors didn't decompose below 650 °C. Most of the processes that grew the metal burn the ligands of Ru, Rh or Ir, and none confirms the model's growth from a chloride, or of a silicide or an aluminide. The model also missed our pass mark on published processes for Co, Cu, Ni, Pt, W and four nitrides, with no silicide or aluminide among them. They were listed beforehand, but the model was then changed after runs on closely related cycles, and a few weren't calculated. In rev-vdW-DF2 it grew the metal in 13 of 15 that did (7 if every adsorbate crowds every other, and 4 in RPBE), though two of those were only a Cu precursor's own decomposition. The count stayed at 13 until more of nitrogen's steps were added, which made it 14, but that came after these results had been seen, so the gain is no test. It grew the metal in just 2 of 12 more that had been set aside as poorer tests. It grew a conducting nitride in 2 of 10 that did, and only from 450 °C. Of 28 that gave an oxide, another nitride or nothing, it wrongly grew the conductor in 11 (4 with that crowding), and nothing in 14. With O₂ or O₃ as the only co-reactant, all 12 processes of Co, Cu, Ni and W really gave oxides, but it gave the metal in 7. It was off by a mean 122 K (23% of the absolute temperature; +89 K with its sign) in 11 lowest reported temperatures of growth, most of all on the nitrides, against 79 K for guessing their median. In 11 temperatures of decomposition, many only bounds and none on Cu or Ni, it was off by 264 K (51%; +264 K), or 135 K (26%; +84 K) with graphite, against 66 K. Those figures count as 650 °C the 2 that didn't grow below that, and the 7 that didn't decompose (1 with graphite)."], "members": [{"member": "Co(Me-amd)2", "note": "None up to 923 K in RPBE. Perhaps lower in rev-vdW-DF2, r²SCAN+rVV10 and optB88-vdW. The precursor's carbon has no sink in the model's main runs, so any that stays shuts the face, and limits the growth by assumption. A lack of deposition by the precursor alone, or a window's upper end, is therefore no sign that it's stable. In the other limit, if its carbon can also become graphite with no barrier, which may be too easy, the precursor alone first goes on depositing at 250 °C in rev-vdW-DF2. Only bare C atoms and chains become graphite, so any other fragments can jam the face, and delay that by over 100 K. Each functional takes free Co(Me-amd)2 at its own lowest spin, with 1 unpaired electron in rev-vdW-DF2, but 3 in r²SCAN+rVV10. On the face they all began from rev-vdW-DF2's spin, so one that favours another may bind it too weakly, by up to several tenths of an eV. Near or below the simulated amounts of C*, DFT's layers rebuild the face or react, so their saturation is unsure, and a real face may go on reacting.", "rev-vdW-DF2": 323.0, "r²SCAN+rVV10": 323.0, "optB88-vdW": 323.0}, {"member": "Co(acac)2", "note": "None up to 923 K in RPBE. Perhaps lower in rev-vdW-DF2, r²SCAN+rVV10 and optB88-vdW. With no Hubbard U, rev-vdW-DF2 forms CoO from its elements with a static energy of -1.58 eV, 32% less in size than r²SCAN+rVV10's -2.33, so it may miss an oxide. The precursor's carbon has no sink in the model's main runs, so any that stays shuts the face, and limits the growth by assumption. A lack of deposition by the precursor alone, or a window's upper end, is therefore no sign that it's stable. In the other limit, if its carbon can also become graphite with no barrier, which may be too easy, the precursor alone first goes on depositing at 150 °C in rev-vdW-DF2. Only bare C atoms and chains become graphite, so any other fragments can jam the face, and delay that by over 100 K. Each functional takes free Co(acac)2 at its own lowest spin, with 1 unpaired electron in rev-vdW-DF2, but 3 in r²SCAN+rVV10. On the face they all began from rev-vdW-DF2's spin, so one that favours another may bind it too weakly, by up to several tenths of an eV. Near or below the simulated amounts of C*, DFT's layers rebuild the face or react, so their saturation is unsure, and a real face may go on reacting.", "rev-vdW-DF2": 323.0, "r²SCAN+rVV10": 323.0, "optB88-vdW": 323.0}, {"member": "Co(acac)3", "note": "None up to 923 K in RPBE. Perhaps lower in rev-vdW-DF2, r²SCAN+rVV10 and optB88-vdW. With no Hubbard U, rev-vdW-DF2 forms CoO from its elements with a static energy of -1.58 eV, 32% less in size than r²SCAN+rVV10's -2.33, so it may miss an oxide. As the precursor lands, a ligand already lets go of much of its hold on the metal, so its binding includes that, and its first barriers aren't those of the whole molecule. Whether a search finds such a form is partly chance, and can make similar precursors' binding differ by over 2 eV. The precursor's carbon has no sink in the model's main runs, so any that stays shuts the face, and limits the growth by assumption. A lack of deposition by the precursor alone, or a window's upper end, is therefore no sign that it's stable. In the other limit, if its carbon can also become graphite with no barrier, which may be too easy, the precursor alone first goes on depositing at 175 °C in rev-vdW-DF2. Only bare C atoms and chains become graphite, so any other fragments can jam the face, and delay that by over 100 K. Near or below the simulated amounts of C*, DFT's layers rebuild the face or react, so their saturation is unsure, and a real face may go on reacting.", "rev-vdW-DF2": 323.0, "r²SCAN+rVV10": 323.0, "optB88-vdW": 323.0}, {"member": "Co(iPr-amd)2", "note": "None up to 923 K in RPBE. Perhaps lower in rev-vdW-DF2, r²SCAN+rVV10 and optB88-vdW. As the precursor lands, a ligand already lets go of much of its hold on the metal, so its binding includes that, and its first barriers aren't those of the whole molecule. Whether a search finds such a form is partly chance, and can make similar precursors' binding differ by over 2 eV. The precursor's carbon has no sink in the model's main runs, so any that stays shuts the face, and limits the growth by assumption. A lack of deposition by the precursor alone, or a window's upper end, is therefore no sign that it's stable. In the other limit, if its carbon can also become graphite with no barrier, which may be too easy, the precursor alone first goes on depositing at 375 °C in rev-vdW-DF2. Only bare C atoms and chains become graphite, so any other fragments can jam the face, and delay that by over 100 K. Each functional takes free Co(iPr-amd)2 at its own lowest spin, with 1 unpaired electron in rev-vdW-DF2, but 3 in r²SCAN+rVV10 and 3 in RPBE. On the face they all began from rev-vdW-DF2's spin, so one that favours another may bind it too weakly, by up to several tenths of an eV. Near or below the simulated amounts of C*, DFT's layers rebuild the face or react, so their saturation is unsure, and a real face may go on reacting.", "rev-vdW-DF2": 323.0, "r²SCAN+rVV10": 323.0, "optB88-vdW": 323.0}, {"member": "Co(tmeda)Cl2", "note": "None up to 923 K in RPBE. The precursor's carbon has no sink in the model's main runs, so any that stays shuts the face, and limits the growth by assumption. A lack of deposition by the precursor alone, or a window's upper end, is therefore no sign that it's stable. In the other limit, if its carbon can also become graphite with no barrier, which may be too easy, the precursor alone still stops up to 650 °C in rev-vdW-DF2. Other residues, or fragments that don't reach bare C, can still shut the face, so that is no sign of stability either. Near or below the simulated amounts of C*, DFT's layers rebuild the face or react, so their saturation is unsure, and a real face may go on reacting.", "r²SCAN+rVV10": 498.0}]}, {"quantity": "the lowest temperature at which the precursor by itself goes on depositing if its carbon can also become graphite with no barrier, in K", "methods_and_checks": ["Our own mean-field simulations of thermal ALD on one face of the film, every 25 °C from 50 to 650 °C, with rate constants from plane-wave DFT: rev-vdW-DF2's structures and vibrations, and each functional's single points. Doses are 10 Pa of the precursor for 2 s and 100 Pa of each co-reactant for 10 s. optB88-vdW is close kin to rev-vdW-DF2, and RPBE has no dispersion, which can give a molecule a false barrier to landing. The model has only the film's own surface and buries free carbon only where a quantity says so, so it can miss the decomposition that ends a real window. It assumes that by-products never return, so that an uphill cycle can run, that a dose of Si or B limits itself, and that just one layer of a compound film can react in a cycle, and mixes freely. It also assumes that H and a co-reactant's own species don't crowd the precursor's, though in DFT's layers they do. Many windows rest on that, so a note gives rev-vdW-DF2's value with shared crowding where it differs. Each cycle has its own list of steps, whose choice can change a carbon-bearing precursor's growth hundreds of times, and decide whether there is any. A full layer can jam, since a step's products need their whole size in it, which can give a false lack of growth. Growth can be very sensitive to those sizes: making one residue 7% smaller cut one cycle's a hundredfold, and giving fragments that differ only in H their own sizes, in place of one, moved some onsets by over 200 K, in several functionals alike. Growth counts as the film's where it's near its composition, the precursor doesn't go on depositing with its residues, and no one foreign solid stays favoured, with over one atom a nm² of its foreign elements on the face, through all the doses (in unlimited growth, the precursor's) of the last cycle, or of most of the last ones where they swing. One usually is after some dose, so a real film may be impure. Growth doesn't count as self-limited where a longer dose of the precursor, or of a co-reactant with Al or Zn, was found to raise the deposit steeply, to several layers. All four functionals put every checked deposition from a halide, a carbonyl or RuO4 too far uphill, by about half of its enthalpy's mean size, so a lack of growth, or etching, may be false even where they agree. This model missed our pass mark against published processes (70% of each outcome right, and temperatures within 50 K, better than guessing their median and 75% in order). So did an earlier version, whose cases guided its changes. It ran at its own doses, on flat faces, and is fitted to no case, but wasn't built blind to any. Growth counted, self-limited or not, at any temperature that the paper tried, unless one foreign solid stayed favoured. The figures are rev-vdW-DF2's. Its new cases are too few for a pass. Of 6 processes that grew the metal, it grew it in 3, but all of those are just old cases with one more dose. In 6 that grew an oxide or a nitride, it grew no metal, but nothing else either. For 7 precursors, its temperatures of decomposition were a mean 219 K from the published ones (42% of the absolute temperature; +162 K with its sign), or 120 K (23%; +40 K) if their carbon can become graphite, against 85 K for guessing their median. Many of the published ones are only upper bounds, and one is disputed. On the old cases, which are no test of the changes, it grew the metal in 19 of the 24 that did (RPBE in 4, and rev-vdW-DF2 in 2 if every adsorbate crowds every other), and wrongly in 3 of the 11 that didn't. It was off by 78 K (16%; +58 K) in 18 lowest reported temperatures of growth, against 47 K for guessing, and by 267 K (50%; +255 K) in 8 of decomposition, or 126 K (24%; +37 K) with graphite, against 86 K. Temperatures outside 50 to 650 °C count as those ends, and without graphite 9 of the 15 precursors didn't decompose below 650 °C. Most of the processes that grew the metal burn the ligands of Ru, Rh or Ir, and none confirms the model's growth from a chloride, or of a silicide or an aluminide. The model also missed our pass mark on published processes for Co, Cu, Ni, Pt, W and four nitrides, with no silicide or aluminide among them. They were listed beforehand, but the model was then changed after runs on closely related cycles, and a few weren't calculated. In rev-vdW-DF2 it grew the metal in 13 of 15 that did (7 if every adsorbate crowds every other, and 4 in RPBE), though two of those were only a Cu precursor's own decomposition. The count stayed at 13 until more of nitrogen's steps were added, which made it 14, but that came after these results had been seen, so the gain is no test. It grew the metal in just 2 of 12 more that had been set aside as poorer tests. It grew a conducting nitride in 2 of 10 that did, and only from 450 °C. Of 28 that gave an oxide, another nitride or nothing, it wrongly grew the conductor in 11 (4 with that crowding), and nothing in 14. With O₂ or O₃ as the only co-reactant, all 12 processes of Co, Cu, Ni and W really gave oxides, but it gave the metal in 7. It was off by a mean 122 K (23% of the absolute temperature; +89 K with its sign) in 11 lowest reported temperatures of growth, most of all on the nitrides, against 79 K for guessing their median. In 11 temperatures of decomposition, many only bounds and none on Cu or Ni, it was off by 264 K (51%; +264 K), or 135 K (26%; +84 K) with graphite, against 66 K. Those figures count as 650 °C the 2 that didn't grow below that, and the 7 that didn't decompose (1 with graphite)."], "members": [{"member": "Co(Me-amd)2", "note": "No temperature can be given in RPBE. The precursor's carbon has no sink in the model's main runs, so any that stays shuts the face, and limits the growth by assumption. A lack of deposition by the precursor alone, or a window's upper end, is therefore no sign that it's stable. In the other limit, if its carbon can also become graphite with no barrier, which may be too easy, the precursor alone first goes on depositing at 250 °C in rev-vdW-DF2. Only bare C atoms and chains become graphite, so any other fragments can jam the face, and delay that by over 100 K. Each functional takes free Co(Me-amd)2 at its own lowest spin, with 1 unpaired electron in rev-vdW-DF2, but 3 in r²SCAN+rVV10. On the face they all began from rev-vdW-DF2's spin, so one that favours another may bind it too weakly, by up to several tenths of an eV. Near or below the simulated amounts of C*, DFT's layers rebuild the face or react, so their saturation is unsure, and a real face may go on reacting.", "rev-vdW-DF2": 523.0, "r²SCAN+rVV10": 573.0, "optB88-vdW": 548.0}, {"member": "Co(acac)2", "note": "No temperature can be given in RPBE. With no Hubbard U, rev-vdW-DF2 forms CoO from its elements with a static energy of -1.58 eV, 32% less in size than r²SCAN+rVV10's -2.33, so it may miss an oxide. The precursor's carbon has no sink in the model's main runs, so any that stays shuts the face, and limits the growth by assumption. A lack of deposition by the precursor alone, or a window's upper end, is therefore no sign that it's stable. In the other limit, if its carbon can also become graphite with no barrier, which may be too easy, the precursor alone first goes on depositing at 150 °C in rev-vdW-DF2. Only bare C atoms and chains become graphite, so any other fragments can jam the face, and delay that by over 100 K. Each functional takes free Co(acac)2 at its own lowest spin, with 1 unpaired electron in rev-vdW-DF2, but 3 in r²SCAN+rVV10. On the face they all began from rev-vdW-DF2's spin, so one that favours another may bind it too weakly, by up to several tenths of an eV. Near or below the simulated amounts of C*, DFT's layers rebuild the face or react, so their saturation is unsure, and a real face may go on reacting.", "rev-vdW-DF2": 423.0, "optB88-vdW": 423.0}, {"member": "Co(acac)3", "note": "No temperature can be given in RPBE. With no Hubbard U, rev-vdW-DF2 forms CoO from its elements with a static energy of -1.58 eV, 32% less in size than r²SCAN+rVV10's -2.33, so it may miss an oxide. As the precursor lands, a ligand already lets go of much of its hold on the metal, so its binding includes that, and its first barriers aren't those of the whole molecule. Whether a search finds such a form is partly chance, and can make similar precursors' binding differ by over 2 eV. The precursor's carbon has no sink in the model's main runs, so any that stays shuts the face, and limits the growth by assumption. A lack of deposition by the precursor alone, or a window's upper end, is therefore no sign that it's stable. In the other limit, if its carbon can also become graphite with no barrier, which may be too easy, the precursor alone first goes on depositing at 175 °C in rev-vdW-DF2. Only bare C atoms and chains become graphite, so any other fragments can jam the face, and delay that by over 100 K. Near or below the simulated amounts of C*, DFT's layers rebuild the face or react, so their saturation is unsure, and a real face may go on reacting.", "rev-vdW-DF2": 448.0, "optB88-vdW": 423.0}, {"member": "Co(iPr-amd)2", "note": "No temperature can be given in RPBE. As the precursor lands, a ligand already lets go of much of its hold on the metal, so its binding includes that, and its first barriers aren't those of the whole molecule. Whether a search finds such a form is partly chance, and can make similar precursors' binding differ by over 2 eV. The precursor's carbon has no sink in the model's main runs, so any that stays shuts the face, and limits the growth by assumption. A lack of deposition by the precursor alone, or a window's upper end, is therefore no sign that it's stable. In the other limit, if its carbon can also become graphite with no barrier, which may be too easy, the precursor alone first goes on depositing at 375 °C in rev-vdW-DF2. Only bare C atoms and chains become graphite, so any other fragments can jam the face, and delay that by over 100 K. Each functional takes free Co(iPr-amd)2 at its own lowest spin, with 1 unpaired electron in rev-vdW-DF2, but 3 in r²SCAN+rVV10 and 3 in RPBE. On the face they all began from rev-vdW-DF2's spin, so one that favours another may bind it too weakly, by up to several tenths of an eV. Near or below the simulated amounts of C*, DFT's layers rebuild the face or react, so their saturation is unsure, and a real face may go on reacting.", "rev-vdW-DF2": 648.0, "optB88-vdW": 648.0}, {"member": "Co(tmeda)Cl2", "note": "No temperature can be given in rev-vdW-DF2, r²SCAN+rVV10, optB88-vdW and RPBE. The precursor's carbon has no sink in the model's main runs, so any that stays shuts the face, and limits the growth by assumption. A lack of deposition by the precursor alone, or a window's upper end, is therefore no sign that it's stable. In the other limit, if its carbon can also become graphite with no barrier, which may be too easy, the precursor alone still stops up to 650 °C in rev-vdW-DF2. Other residues, or fragments that don't reach bare C, can still shut the face, so that is no sign of stability either. Near or below the simulated amounts of C*, DFT's layers rebuild the face or react, so their saturation is unsure, and a real face may go on reacting."}]}, {"quantity": "the width of the film's window of self-limited growth up to 400 °C, in K (25 for each temperature in it)", "methods_and_checks": ["Our own mean-field simulations of thermal ALD on one face of the film, every 25 °C from 50 to 650 °C, with rate constants from plane-wave DFT: rev-vdW-DF2's structures and vibrations, and each functional's single points. Doses are 10 Pa of the precursor for 2 s and 100 Pa of each co-reactant for 10 s. optB88-vdW is close kin to rev-vdW-DF2, and RPBE has no dispersion, which can give a molecule a false barrier to landing. The model has only the film's own surface and buries free carbon only where a quantity says so, so it can miss the decomposition that ends a real window. It assumes that by-products never return, so that an uphill cycle can run, that a dose of Si or B limits itself, and that just one layer of a compound film can react in a cycle, and mixes freely. It also assumes that H and a co-reactant's own species don't crowd the precursor's, though in DFT's layers they do. Many windows rest on that, so a note gives rev-vdW-DF2's value with shared crowding where it differs. Each cycle has its own list of steps, whose choice can change a carbon-bearing precursor's growth hundreds of times, and decide whether there is any. A full layer can jam, since a step's products need their whole size in it, which can give a false lack of growth. Growth can be very sensitive to those sizes: making one residue 7% smaller cut one cycle's a hundredfold, and giving fragments that differ only in H their own sizes, in place of one, moved some onsets by over 200 K, in several functionals alike. Growth counts as the film's where it's near its composition, the precursor doesn't go on depositing with its residues, and no one foreign solid stays favoured, with over one atom a nm² of its foreign elements on the face, through all the doses (in unlimited growth, the precursor's) of the last cycle, or of most of the last ones where they swing. One usually is after some dose, so a real film may be impure. Growth doesn't count as self-limited where a longer dose of the precursor, or of a co-reactant with Al or Zn, was found to raise the deposit steeply, to several layers. All four functionals put every checked deposition from a halide, a carbonyl or RuO4 too far uphill, by about half of its enthalpy's mean size, so a lack of growth, or etching, may be false even where they agree. This model missed our pass mark against published processes (70% of each outcome right, and temperatures within 50 K, better than guessing their median and 75% in order). So did an earlier version, whose cases guided its changes. It ran at its own doses, on flat faces, and is fitted to no case, but wasn't built blind to any. Growth counted, self-limited or not, at any temperature that the paper tried, unless one foreign solid stayed favoured. The figures are rev-vdW-DF2's. Its new cases are too few for a pass. Of 6 processes that grew the metal, it grew it in 3, but all of those are just old cases with one more dose. In 6 that grew an oxide or a nitride, it grew no metal, but nothing else either. For 7 precursors, its temperatures of decomposition were a mean 219 K from the published ones (42% of the absolute temperature; +162 K with its sign), or 120 K (23%; +40 K) if their carbon can become graphite, against 85 K for guessing their median. Many of the published ones are only upper bounds, and one is disputed. On the old cases, which are no test of the changes, it grew the metal in 19 of the 24 that did (RPBE in 4, and rev-vdW-DF2 in 2 if every adsorbate crowds every other), and wrongly in 3 of the 11 that didn't. It was off by 78 K (16%; +58 K) in 18 lowest reported temperatures of growth, against 47 K for guessing, and by 267 K (50%; +255 K) in 8 of decomposition, or 126 K (24%; +37 K) with graphite, against 86 K. Temperatures outside 50 to 650 °C count as those ends, and without graphite 9 of the 15 precursors didn't decompose below 650 °C. Most of the processes that grew the metal burn the ligands of Ru, Rh or Ir, and none confirms the model's growth from a chloride, or of a silicide or an aluminide. The model also missed our pass mark on published processes for Co, Cu, Ni, Pt, W and four nitrides, with no silicide or aluminide among them. They were listed beforehand, but the model was then changed after runs on closely related cycles, and a few weren't calculated. In rev-vdW-DF2 it grew the metal in 13 of 15 that did (7 if every adsorbate crowds every other, and 4 in RPBE), though two of those were only a Cu precursor's own decomposition. The count stayed at 13 until more of nitrogen's steps were added, which made it 14, but that came after these results had been seen, so the gain is no test. It grew the metal in just 2 of 12 more that had been set aside as poorer tests. It grew a conducting nitride in 2 of 10 that did, and only from 450 °C. Of 28 that gave an oxide, another nitride or nothing, it wrongly grew the conductor in 11 (4 with that crowding), and nothing in 14. With O₂ or O₃ as the only co-reactant, all 12 processes of Co, Cu, Ni and W really gave oxides, but it gave the metal in 7. It was off by a mean 122 K (23% of the absolute temperature; +89 K with its sign) in 11 lowest reported temperatures of growth, most of all on the nitrides, against 79 K for guessing their median. In 11 temperatures of decomposition, many only bounds and none on Cu or Ni, it was off by 264 K (51%; +264 K), or 135 K (26%; +84 K) with graphite, against 66 K. Those figures count as 650 °C the 2 that didn't grow below that, and the 7 that didn't decompose (1 with graphite)."], "members": [{"member": "Co(Me-amd)2", "note": "The precursor's carbon has no sink in the model's main runs, so any that stays shuts the face, and limits the growth by assumption. A lack of deposition by the precursor alone, or a window's upper end, is therefore no sign that it's stable. In the other limit, if its carbon can also become graphite with no barrier, which may be too easy, the precursor alone first goes on depositing at 250 °C in rev-vdW-DF2. Only bare C atoms and chains become graphite, so any other fragments can jam the face, and delay that by over 100 K. Each functional takes free Co(Me-amd)2 at its own lowest spin, with 1 unpaired electron in rev-vdW-DF2, but 3 in r²SCAN+rVV10. On the face they all began from rev-vdW-DF2's spin, so one that favours another may bind it too weakly, by up to several tenths of an eV. Near or below the simulated amounts of C*, DFT's layers rebuild the face or react, so their saturation is unsure, and a real face may go on reacting.", "rev-vdW-DF2": 0.0, "r²SCAN+rVV10": 0.0, "optB88-vdW": 0.0, "RPBE": 0.0}, {"member": "Co(acac)2", "note": "With no Hubbard U, rev-vdW-DF2 forms CoO from its elements with a static energy of -1.58 eV, 32% less in size than r²SCAN+rVV10's -2.33, so it may miss an oxide. The precursor's carbon has no sink in the model's main runs, so any that stays shuts the face, and limits the growth by assumption. A lack of deposition by the precursor alone, or a window's upper end, is therefore no sign that it's stable. In the other limit, if its carbon can also become graphite with no barrier, which may be too easy, the precursor alone first goes on depositing at 150 °C in rev-vdW-DF2. Only bare C atoms and chains become graphite, so any other fragments can jam the face, and delay that by over 100 K. Each functional takes free Co(acac)2 at its own lowest spin, with 1 unpaired electron in rev-vdW-DF2, but 3 in r²SCAN+rVV10. On the face they all began from rev-vdW-DF2's spin, so one that favours another may bind it too weakly, by up to several tenths of an eV. Near or below the simulated amounts of C*, DFT's layers rebuild the face or react, so their saturation is unsure, and a real face may go on reacting.", "rev-vdW-DF2": 0.0, "r²SCAN+rVV10": 0.0, "optB88-vdW": 0.0, "RPBE": 0.0}, {"member": "Co(acac)3", "note": "With no Hubbard U, rev-vdW-DF2 forms CoO from its elements with a static energy of -1.58 eV, 32% less in size than r²SCAN+rVV10's -2.33, so it may miss an oxide. As the precursor lands, a ligand already lets go of much of its hold on the metal, so its binding includes that, and its first barriers aren't those of the whole molecule. Whether a search finds such a form is partly chance, and can make similar precursors' binding differ by over 2 eV. The precursor's carbon has no sink in the model's main runs, so any that stays shuts the face, and limits the growth by assumption. A lack of deposition by the precursor alone, or a window's upper end, is therefore no sign that it's stable. In the other limit, if its carbon can also become graphite with no barrier, which may be too easy, the precursor alone first goes on depositing at 175 °C in rev-vdW-DF2. Only bare C atoms and chains become graphite, so any other fragments can jam the face, and delay that by over 100 K. Near or below the simulated amounts of C*, DFT's layers rebuild the face or react, so their saturation is unsure, and a real face may go on reacting.", "rev-vdW-DF2": 0.0, "r²SCAN+rVV10": 0.0, "optB88-vdW": 0.0, "RPBE": 0.0}, {"member": "Co(iPr-amd)2", "note": "As the precursor lands, a ligand already lets go of much of its hold on the metal, so its binding includes that, and its first barriers aren't those of the whole molecule. Whether a search finds such a form is partly chance, and can make similar precursors' binding differ by over 2 eV. The precursor's carbon has no sink in the model's main runs, so any that stays shuts the face, and limits the growth by assumption. A lack of deposition by the precursor alone, or a window's upper end, is therefore no sign that it's stable. In the other limit, if its carbon can also become graphite with no barrier, which may be too easy, the precursor alone first goes on depositing at 375 °C in rev-vdW-DF2. Only bare C atoms and chains become graphite, so any other fragments can jam the face, and delay that by over 100 K. Each functional takes free Co(iPr-amd)2 at its own lowest spin, with 1 unpaired electron in rev-vdW-DF2, but 3 in r²SCAN+rVV10 and 3 in RPBE. On the face they all began from rev-vdW-DF2's spin, so one that favours another may bind it too weakly, by up to several tenths of an eV. Near or below the simulated amounts of C*, DFT's layers rebuild the face or react, so their saturation is unsure, and a real face may go on reacting.", "rev-vdW-DF2": 0.0, "r²SCAN+rVV10": 0.0, "optB88-vdW": 0.0, "RPBE": 0.0}, {"member": "Co(tmeda)Cl2", "note": "The precursor's carbon has no sink in the model's main runs, so any that stays shuts the face, and limits the growth by assumption. A lack of deposition by the precursor alone, or a window's upper end, is therefore no sign that it's stable. In the other limit, if its carbon can also become graphite with no barrier, which may be too easy, the precursor alone still stops up to 650 °C in rev-vdW-DF2. Other residues, or fragments that don't reach bare C, can still shut the face, so that is no sign of stability either. No calculated solid limits how fast AlHCl2 can leave, so that volatility is assumed. AlCl leaves as fast as its vapour pressure in the model allows at 175 to 250 °C in rev-vdW-DF2; 300 °C in r²SCAN+rVV10; 150 to 200 °C in optB88-vdW. That rate is an upper bound, and the pressure can be several powers of ten off, so any etching, onset or end of growth there is unsure. Near or below the simulated amounts of C*, DFT's layers rebuild the face or react, so their saturation is unsure, and a real face may go on reacting.", "rev-vdW-DF2": 0.0, "r²SCAN+rVV10": 0.0, "optB88-vdW": 0.0, "RPBE": 0.0}, {"member": "CoCl2", "note": "With shared crowding, 125 K. For this halide the functionals may err downhill. rev-vdW-DF2's enthalpy of 1/2 [CoCl2]2(g) → Co(s) + Cl2(g) at 25 °C is 0.99 eV, 40% under ωB97M-V's 1.66 (which uses the metal's measured sublimation), and optB88-vdW's is near it. So their growth, above all by the precursor alone, may be false or begin too cold. No calculated solid limits how fast AlHCl2 can leave, so that volatility is assumed. AlCl or AlCl3 leaves as fast as its vapour pressure in the model allows at 50 and 175 to 250 °C in rev-vdW-DF2; 50 and 300 to 375 °C in r²SCAN+rVV10; 150 to 225 °C in optB88-vdW; 100 °C in RPBE. That rate is an upper bound, and the pressure can be several powers of ten off, so any etching, onset or end of growth there is unsure. In rev-vdW-DF2 CoCl2's dose is over 10,000 times its vapour pressure at 50 to 225 °C, so it would probably just condense there. The model doesn't let it, so any growth there may be false. At 175 to 200 °C in rev-vdW-DF2; 50 and 250 °C in r²SCAN+rVV10; 150 to 175 °C in optB88-vdW the cycles don't settle, but swing, and their mean is given. Such swings need the model's uniform layer, and may not be real. Near or below the simulated amounts of C*, DFT's layers rebuild the face or react, so their saturation is unsure, and a real face may go on reacting.", "rev-vdW-DF2": 0.0, "r²SCAN+rVV10": 0.0, "optB88-vdW": 0.0, "RPBE": 0.0}], "agreement": {"margin": 25.0, "all methods but RPBE": {"on_each_member's_sign": {"agree": 0, "disagree": 0, "too_close_to_tell": 6}, "on_each_pair's_order": {"agree": 0, "disagree": 0, "too_close_to_tell": 15}}, "all methods": {"on_each_member's_sign": {"agree": 0, "disagree": 0, "too_close_to_tell": 6}, "on_each_pair's_order": {"agree": 0, "disagree": 0, "too_close_to_tell": 15}}, "r²SCAN+rVV10 against rev-vdW-DF2": {"on_each_member's_sign": {"agree": 0, "disagree": 0, "too_close_to_tell": 6}, "on_each_pair's_order": {"agree": 0, "disagree": 0, "too_close_to_tell": 15}, "mean_difference": 0.0, "mean_absolute_difference_as_percent_of_the_mean_size": null, "mean_absolute_difference_in_changes_between_members_as_percent_of_their_mean_size": null}, "optB88-vdW against rev-vdW-DF2": {"on_each_member's_sign": {"agree": 0, "disagree": 0, "too_close_to_tell": 6}, "on_each_pair's_order": {"agree": 0, "disagree": 0, "too_close_to_tell": 15}, "mean_difference": 0.0, "mean_absolute_difference_as_percent_of_the_mean_size": null, "mean_absolute_difference_in_changes_between_members_as_percent_of_their_mean_size": null}, "RPBE against rev-vdW-DF2": {"on_each_member's_sign": {"agree": 0, "disagree": 0, "too_close_to_tell": 6}, "on_each_pair's_order": {"agree": 0, "disagree": 0, "too_close_to_tell": 15}, "mean_difference": 0.0, "mean_absolute_difference_as_percent_of_the_mean_size": null, "mean_absolute_difference_in_changes_between_members_as_percent_of_their_mean_size": null}}}]}